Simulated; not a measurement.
{"formula": "MgIr4Ge6", "space_group": "I-42m", "property": "orbital make-up of the electronic states", "method": {"name": "r²SCAN, with Löwdin's projections of the states", "program": "our DFT code", "known_error": "In our tests on 61 crystals, our DFT code and VASP agreed within 0.05 eV on a centre and 1 point on a share nine times in ten, but another choice of orbitals often changes a share by 10 to 60% of itself, and typically moves a centre by 0.1 eV, or by 0.3 for an early metal's d and 0.7 for a metal's p."}, "notes": ["Our DFT code projects the states on free atoms' orbitals, made orthogonal by Löwdin's method, and our own script averages over energy, so counts and shares are approximate.", "A shell's centre is the mean energy of the middle 80% of its filled states, over all its element's atoms, and its marks are the means around their 10% and 90% points. Its count includes its share of the bonds, so a formally empty shell has one too.", "Energies are from the Fermi level, and states are counted down to −12 eV, or −17 for Ge 4s and Ge 4p. A shell may have gaps between its marks, so its centre is a mean and needn't be a level. Weight in a distant band can pull a mark far out, and the centre too.", "Densities of states are of both spins, and are converged to about 5%, except beside narrow peaks and in dips. Those at the Fermi level are averaged over about 0.1 eV, so beside a steep edge they take in its tail.", "The rest of the states lies in shells that aren't named, such as most elements' outer s, or in no orbital, as between the atoms. Most metals' empty p shells aren't projected on, so their neighbours' counts and shares take in part of that weight.", "These states are calculated without spin–orbit coupling, which would split Ir 5d."], "structure": {"cell": {"a": 6.486, "c": 9.065}, "sites": [["Mg", "2a", 0, 0, 0], ["Ir", "8i", 0.191, 0.191, 0.4184], ["Ge", "4c", 0, 0.5, 0], ["Ge", "8i", 0.1579, 0.1579, 0.7027]], "relaxed_in": "r²SCAN", "starting_structure": "a guess, made by putting other elements into another crystal's structure, and relaxing or resizing it with learned potentials"}, "values": {"filled_shells": {"Ir 5d": {"electrons_per_atom": 8.1, "centre_eV": -3.82, "lower_mark_eV": -6.8, "upper_mark_eV": -1.9}, "Ge 4s": {"electrons_per_atom": 1.5, "centre_eV": -9.43, "lower_mark_eV": -11.8, "upper_mark_eV": -4.0}, "Ge 4p": {"electrons_per_atom": 2.7, "centre_eV": -4.29, "lower_mark_eV": -8.4, "upper_mark_eV": -1.3}}, "states_at_the_fermi_level_per_eV_per_atom": 0.13, "mean_states_per_eV_per_atom_in_ranges_from_the_fermi_level": {"−1.5 to 0 eV": 0.26, "−0.3 to 0 eV": 0.15, "0 to 0.3 eV": 0.13, "0 to 1.5 eV": 0.37}, "shares_at_the_fermi_level_percent": {"Ge 4p": 48, "Ir 5d": 34, "Ge 4s": 7, "the rest": 11}, "states_at_the_fermi_level_per_eV_per_atom_of_its_element": {"Ir 5d": 0.12, "Ge 4s": 0.017, "Ge 4p": 0.11}}, "ground_state": {"method": "r²SCAN", "program": "our DFT code", "energy_above_hull_meV_per_atom": 0, "magnetic_order": "none"}, "notes_on_the_results": {"notes": ["Within 1.5 eV of the Fermi level the density of states, per eV and atom and averaged over about 0.1 eV, is highest (0.62) at +1.15 eV. Within 1.5 eV of the Fermi level it is lowest (0.12) at +0.10 eV."]}, "run_times": {"this_property": ["Our DFT code, r²SCAN single point with density of states (11 atoms, 8×8×8 k-mesh, 14×14×14 k-mesh for the density of states): 47 s on 16 vCPUs (AMD EPYC)."]}}